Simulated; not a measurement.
{"series": "Triangular islands of 6 atoms on their own metals' close-packed faces", "what_changes": "the metal", "about": "These values are gathered from the members' own records, and the series may have further members that aren't given here. A pair of members is compared in the methods that have both. The methods disagree on it if two put it in opposite orders, each by more than any stated margin, and it's otherwise too close to tell if one is within that margin. Signs are counted likewise. A percentage is null where the mean size is within the margin. Agreement between methods doesn't show that they're right.", "quantities": [{"quantity": "the energy with A steps less that with B steps, in meV for each atomic length of outline", "methods_and_checks": [{"for": ["Co(0001)"], "about": "Single points in VASP on PBEsol's structures, each stretched to the method's own bulk lattice, at 0 K and with no reconstruction. They haven't been checked against measurements. For cobalt, r²SCAN+rVV10 may be unreliable. Unlike PBEsol, RPBE and the LDA, it puts the fcc crystal below the hcp one in our runs, and its energies of steps on fcc Co(100) are 53 to 71% above PBEsol's."}, {"for": ["Cu(111)", "Ir(111)", "Rh(111)", "Ru(0001)", "Ti(0001)"], "about": "Single points in VASP on PBEsol's structures, each stretched to the method's own bulk lattice, at 0 K and with no reconstruction. They haven't been checked against measurements."}], "members": [{"member": "Co(0001)", "note": "The single points leave forces of up to 0.43 eV/Å in r²SCAN+rVV10, so relaxing further in that method would change the energy more than usual.", "r²SCAN+rVV10": 18.5, "PBEsol": 27.0, "RPBE": 24.0}, {"member": "Cu(111)", "r²SCAN+rVV10": 7.2, "PBEsol": 6.3, "RPBE": 4.9}, {"member": "Ir(111)", "r²SCAN+rVV10": 53.1, "PBEsol": 46.8, "RPBE": 51.4}, {"member": "Rh(111)", "note": "This metal is nearly magnetic, and spin wasn't tried, so r²SCAN+rVV10's values may not be of its lowest state.", "r²SCAN+rVV10": 30.0, "PBEsol": 24.7, "RPBE": 26.8}, {"member": "Ru(0001)", "r²SCAN+rVV10": 84.3, "PBEsol": 76.2, "RPBE": 73.8}, {"member": "Ti(0001)", "note": "In r²SCAN+rVV10, spin lowered most clean stepped slabs of this surface. It wasn't tried here, so that method's values may not be of its lowest state.", "r²SCAN+rVV10": 24.7, "PBEsol": 15.2, "RPBE": 15.0}], "agreement": {"margin": 3.0, "all methods": {"on_each_member's_sign": {"agree": 6, "disagree": 0}, "on_each_pair's_order": {"agree": 13, "disagree": 1, "too_close_to_tell": 1}}, "PBEsol against r²SCAN+rVV10": {"on_each_member's_sign": {"agree": 6, "disagree": 0}, "on_each_pair's_order": {"agree": 13, "disagree": 1, "too_close_to_tell": 1}, "mean_difference": -3.6, "mean_absolute_difference_as_percent_of_the_mean_size": 17.7, "mean_absolute_difference_in_changes_between_members_as_percent_of_their_mean_size": 22.8}, "RPBE against r²SCAN+rVV10": {"on_each_member's_sign": {"agree": 6, "disagree": 0}, "on_each_pair's_order": {"agree": 13, "disagree": 1, "too_close_to_tell": 1}, "mean_difference": -3.65, "mean_absolute_difference_as_percent_of_the_mean_size": 15.1, "mean_absolute_difference_in_changes_between_members_as_percent_of_their_mean_size": 21.2}}}]}